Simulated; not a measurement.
{"property": "how strain changes a point defect's energies", "host": "rhombohedral LaAlO3", "formula": "LaAlO3", "defect": "Sr on a site of La paired with an interstitial H", "symbol": "Sr_La–H_i", "method": "Plane-wave PAW DFT, in a supercell of 160 sites with one k-point away from Γ, Gaussian smearing of 0.01 eV and no symmetry, at 0 K and without vibrations, dispersion or spin–orbit coupling. Each charge starts from its own lowest site, structure and spin, which a search of many sites, rebonded shapes and random moves had found in r²SCAN and HSE06, without strain and with an older build. HSE06 relaxed the atoms to 0.005 eV/Å without strain, and to 0.01 at each strain of the series. DD-r²SCAN, r²SCAN and HSEsol each moved the atoms again, without strain. Each method has its own lattice and elastic constants, and its cutoff's middle is 510 eV in HSE06, 570 eV in DD-r²SCAN, 570 eV in r²SCAN and 570 eV in HSEsol. DD-r²SCAN is a dielectric-dependent global hybrid on r²SCAN, whose 22.6% of exact exchange is the inverse of r²SCAN's optical permittivity. Each relaxed cell was searched for lower electronic states, with an open shell's net spin held. A strained one starts from the unstrained structure and magnetic order, so another form may come lower under strain. Dipoles come from the stress less the perfect supercell's, averaged over the defect's own symmetry. Charged formation energies have Kumagai and Oba's correction, with r²SCAN's static permittivity and its slope in the strain. Their dipoles take the band edge's own slope, in place of the program's estimated offset.", "known_error": "Against measurements, and as a share of their mean size, HSE06 missed the volumes of 12 dopants in Si, Ge, GaAs and diamond by 20% on average, the pressure shifts of 16 levels in Si, Ge, GaAs and InP by 19%, and the traceless dipoles of 6 defects in Si and diamond by 26%, with every clear sign right. Most of those levels' shifts are largely the band's own. No other host was checked, and so no oxide or nitride.", "definitions": "Strain and stress are positive in tension. The conventional cell's a lies along x and its b in the plane of x and y, and tensors are listed as xx, yy, zz, yz, xz and xy. The elastic dipole is minus the formation energy's slope in the strain, with the atoms' chemical potentials fixed. The relaxation volume is that energy's slope in the pressure, where 1 Å³ is 6.24 meV/GPa. It's the crystal's change of volume at a fixed number of sites. An atom's listed neighbours are only its nearest, and may leave out bonds that are over about a tenth longer. A charged defect's values depend on where its electrons go, and have the Fermi level tied to the valence band's top unless they name the conduction band. Where a strain splits either edge, dipoles and slopes take its mean, while the series takes the highest valence state and the lowest conduction one. Under biaxial strain the crystal is a film on the named plane with a free face, and under uniaxial stress a bar along the named direction with free sides, both by linear elasticity. Slopes are for the printed orientation under each equivalent plane or direction. The series takes at each sign the one that lowers the energy most, as if the defect could turn. Each charge is oriented and turned by itself, so the difference of two charges' printed slopes needn't be a level's. The values hold only for the printed form and its copies under the host's symmetry. Any form on an unlike site or along an unlike bond wasn't strained, though it can lie close in energy and have slopes of the other sign.", "notes": ["This host's stress is far from linear in a strain of 1%, so its elastic constants, and the volumes and slopes that rest on them, are rough.", "At the charge -2: In the search this pair lay above its separated parts at every Fermi level, so it isn't bound, and would last only while they can't move.", "All the methods share a supercell and k-point that needn't have the host's symmetry. Where an unpaired electron has nearly equal orbitals to choose from, that can pick one or turn the dipole.", "r²SCAN has no value for the charge +1, since a carrier spread over the supercell.", "In HSE06 a first series tipped the charge +1 into a form that is 0.06 eV lower even without strain, and all its values are for that form.", "In HSE06 even the far atoms around the charge +1 moved by a mean 0.23 Å, so its dipole probably depends on the supercell.", "The series has no value for the charge +1 at a biaxial strain of -2%, a biaxial strain of -1%, a uniaxial strain of -1% and a uniaxial strain of +1%, since the whole supercell distorted, so the strained host may not be stable around it.", "In HSE06 even the far atoms around the charge 0 moved by a mean 0.13 Å, so its dipole probably depends on the supercell.", "The series has no value for the charge 0 at a biaxial strain of -2%, a biaxial strain of +1%, a biaxial strain of +2%, a uniaxial strain of -1% and a uniaxial strain of +1%, since the whole supercell distorted, so the strained host may not be stable around it.", "At a biaxial strain of -2% in HSE06, the charge -2 may have changed its form, as an atom moved 0.62 Å and its energy is 111 meV higher than the stresses account for.", "At a biaxial strain of +1% in HSE06, the charge -2 may have changed its form, as an atom moved 0.60 Å and its energy is 17 meV lower than the stresses account for.", "At a biaxial strain of +2% in HSE06, the charge -2 may have changed its form, as an atom moved 0.69 Å.", "At a uniaxial strain of +1% in HSE06, the charge -2 may have changed its form, as an atom moved 0.48 Å."], "host_crystal": {"space_group": "R-3c", "a_b_c_Å": {"HSE06": [5.359, 5.359, 13.07], "DD-r²SCAN": [5.341, 5.341, 13.046], "r²SCAN": [5.369, 5.369, 13.111], "HSEsol": [5.32, 5.32, 12.979]}, "volume_per_atom_Å3": {"HSE06": 10.83, "DD-r²SCAN": 10.74, "r²SCAN": 10.91, "HSEsol": 10.6}, "bulk_modulus_GPa": {"HSE06": 200, "DD-r²SCAN": 211, "r²SCAN": 200, "HSEsol": 211}, "elastic_constants_in_HSE06_GPa": {"C11": 333, "C12": 166, "C13": 95, "C14": 47, "C24": -47, "C33": 425, "C44": 115, "C56": 47, "C66": 83}, "band_gap_eV": {"HSE06": 5.46, "DD-r²SCAN": 6.22, "r²SCAN": 4.39, "HSEsol": 5.35}, "gap_under_pressure_meV_per_GPa": {"HSE06": -9.1, "DD-r²SCAN": -8.3, "r²SCAN": -5.9, "HSEsol": -11.1}, "dipole_to_add_per_unit_charge_for_the_conduction_band_in_HSE06_eV": [-3.9, -3.9, 2.6, 0.0, 0.0, 0.0]}, "states": [{"charge": 1, "net_spin_μB": 1, "structure_in_HSE06": {"point_group_within_0.04_Å": "1", "in_words": "One H lies between the sites, with 1 O at 0.97 Å. One Sr has 1 H at 2.35 Å, 1 O at 2.44 Å, 10 O at 2.61 to 2.84 Å and 6 Al at 3.12 to 3.37 Å, and lies 0.19 Å from a site of La, which in the perfect crystal has 12 neighbours at a mean 2.68 Å. The host's other largest moves are O by 0.47 Å, O by 0.42 Å, O by 0.41 Å and O by 0.41 Å. The largest moments, in μB, are 0.54 on O and 0.15 on O.", "nearest_atoms_Å": ["H 1.15 0.10 -0.28", "Sr -1.13 -0.09 0.28", "O 1.90 -0.04 0.32", "O 0.50 -0.55 -1.79", "O 0.36 2.11 0.20", "O -3.57 -0.05 0.30", "O 0.37 -2.28 0.26", "O -1.13 -1.56 2.43", "O -2.26 -0.91 -1.95", "O -2.28 0.91 2.51", "O 0.41 0.71 2.37", "O -2.37 -2.51 0.22", "O -2.33 2.40 0.27", "O -1.17 1.60 -2.01", "Al -3.65 -1.57 -0.83", "Al -3.64 1.52 1.35", "Al -0.96 -3.11 1.34", "Al -0.98 -0.01 3.51", "Al -0.95 -0.01 -2.98", "Al -1.00 3.08 -0.85"]}, "Bader_charges_and_volumes_in_HSE06": "H +0.56 e and 1.3 Å³; Sr +1.60 e and 14.4 Å³; the perfect host's Al +2.59 e and 3.1 Å³; the perfect host's La +2.19 e and 16.3 Å³; the perfect host's O -1.59 e and 11.6 Å³", "elastic_dipole_eV": {"HSE06": [7.1, 4.3, 5.3, 1.2, -4.2, 2.6], "DD-r²SCAN": [1.1, 6.2, 9.5, -0.7, -4.1, 4.1], "HSEsol": [7.5, 2.8, 5.2, 1.1, -4.9, 3.0]}, "relaxation_volume_Å3": {"HSE06": 4.5, "DD-r²SCAN": 4.2, "HSEsol": 3.9}, "relaxation_volume_with_the_Fermi_level_at_the_conduction_band_Å3": {"HSE06": 3.0, "DD-r²SCAN": 2.9, "HSEsol": 2.2}, "slopes_of_the_formation_energy": {"meV_per_%_of_biaxial_strain": {"(0 0 1)": {"HSE06": -89, "DD-r²SCAN": -32, "HSEsol": -79}}, "meV_per_%_of_strain_under_uniaxial_stress": {"[1 0 0]": {"HSE06": -33, "DD-r²SCAN": 27, "HSEsol": -45}, "[1 1 0]": {"HSE06": -71, "DD-r²SCAN": -100, "HSEsol": -74}, "[0 1 0]": {"HSE06": 46, "DD-r²SCAN": 51, "HSEsol": 75}}}}, {"charge": 0, "net_spin_μB": 0, "structure_in_HSE06": {"point_group_within_0.1_Å": "1", "in_words": "One H lies between the sites, with 1 O at 0.98 Å. One Sr has 1 H at 2.27 Å, 12 O at 2.51 to 2.99 Å, 6 Al at 3.12 to 3.28 Å, 1 Al at 3.45 Å and 1 La at 3.62 Å, and lies 0.20 Å from a site of La, which in the perfect crystal has 12 neighbours at a mean 2.68 Å. The host's other largest moves are O by 0.40 Å, O by 0.34 Å, O by 0.32 Å and O by 0.32 Å.", "nearest_atoms_Å": ["H 1.11 0.02 -0.29", "Sr -1.08 -0.02 0.29", "O 1.78 -0.12 0.41", "O 0.45 -0.64 -1.73", "O 0.52 2.20 0.10", "Al 1.77 1.59 1.36", "O -0.88 -1.50 2.31", "O -3.64 -0.14 0.39", "O -2.24 2.22 0.20", "O -2.31 -0.67 -1.94", "O 0.53 -2.53 0.19", "O -2.21 -2.45 0.12", "O -2.30 0.83 2.54", "O 0.41 0.92 2.49", "O -0.93 1.66 -2.13", "Al -3.59 1.53 1.32", "Al -3.58 -1.57 -0.85", "Al -0.90 -0.03 3.50", "Al -0.90 -3.11 1.32", "Al -0.89 3.05 -0.85"]}, "Bader_charges_and_volumes_in_HSE06": "H +0.57 e and 1.2 Å³; Sr +1.60 e and 14.4 Å³", "elastic_dipole_eV": {"HSE06": [-4.5, 0.7, 16.4, -5.6, -5.6, -4.0], "DD-r²SCAN": [-1.5, 1.4, 12.1, -4.7, -5.1, -2.2], "r²SCAN": [-2.0, 1.6, 12.3, -4.4, -5.2, -3.2], "HSEsol": [-4.0, 0.5, 15.5, -6.0, -5.6, -3.2]}, "relaxation_volume_Å3": {"HSE06": 3.1, "DD-r²SCAN": 2.9, "r²SCAN": 3.0, "HSEsol": 2.8}, "slopes_of_the_formation_energy": {"meV_per_%_of_biaxial_strain": {"(0 0 1)": {"HSE06": 111, "DD-r²SCAN": 53, "r²SCAN": 59, "HSEsol": 107}}, "meV_per_%_of_strain_under_uniaxial_stress": {"[1 0 0]": {"HSE06": 29, "DD-r²SCAN": 6, "r²SCAN": 13, "HSEsol": 11}, "[1 1 0]": {"HSE06": 46, "DD-r²SCAN": 18, "r²SCAN": 27, "HSEsol": 34}, "[0 1 0]": {"HSE06": -2, "DD-r²SCAN": 14, "r²SCAN": 0, "HSEsol": 14}}}}, {"charge": -2, "net_spin_μB": 0, "structure_in_HSE06": {"point_group_within_0.1_Å": "1", "in_words": "One Sr has 12 O at 2.54 to 2.91 Å and 8 Al at 3.25 to 3.28 Å, and lies on a site of La, which in the perfect crystal has 12 neighbours at a mean 2.68 Å. One H lies between the sites, with 2 La at 1.94 to 1.95 Å and 4 O at 2.04 to 2.19 Å. The host's other largest moves are O by 0.33 Å and O by 0.33 Å.", "nearest_atoms_Å": ["Sr 0.74 1.19 -1.68", "H -0.73 -1.21 1.69", "La -1.94 -0.35 0.44", "La 0.80 -1.89 2.68", "O -2.28 -1.97 2.75", "O -0.50 0.52 2.86", "O -0.71 -2.78 0.29", "O 0.93 -0.38 0.52", "O -0.53 -1.01 -1.71", "O 3.34 1.24 -1.77", "O 0.86 2.71 -3.84", "O -0.53 3.49 -1.62", "O 2.01 2.08 0.46", "O -0.71 1.82 0.51", "O 1.99 0.23 -3.91", "O -2.08 1.25 -1.78", "O -0.73 0.49 -3.98", "O 2.20 -1.24 -1.65", "Al 0.74 1.20 1.56", "Al 0.73 -1.90 -0.62"]}, "Bader_charges_and_volumes_in_HSE06": "Sr +1.61 e and 14.6 Å³; H -0.47 e and 4.1 Å³", "elastic_dipole_eV": {"HSE06": [3.1, 8.2, 15.8, 2.5, -2.9, 7.5], "DD-r²SCAN": [4.2, 8.4, 14.6, 2.3, -3.3, 6.4], "r²SCAN": [3.5, 8.0, 13.8, 2.3, -3.1, 6.3], "HSEsol": [3.1, 8.1, 15.5, 2.5, -3.1, 7.4]}, "relaxation_volume_Å3": {"HSE06": 7.1, "DD-r²SCAN": 6.8, "r²SCAN": 6.6, "HSEsol": 6.6}, "relaxation_volume_with_the_Fermi_level_at_the_conduction_band_Å3": {"HSE06": 10.1, "DD-r²SCAN": 9.4, "r²SCAN": 8.5, "HSEsol": 10.2}, "slopes_of_the_formation_energy": {"meV_per_%_of_biaxial_strain": {"(0 0 1)": {"HSE06": -43, "DD-r²SCAN": -62, "r²SCAN": -53, "HSEsol": -41}}, "meV_per_%_of_strain_under_uniaxial_stress": {"[1 0 0]": {"HSE06": 47, "DD-r²SCAN": 32, "r²SCAN": 38, "HSEsol": 52}, "[1 1 0]": {"HSE06": -155, "DD-r²SCAN": -140, "r²SCAN": -138, "HSEsol": -162}, "[0 1 0]": {"HSE06": 80, "DD-r²SCAN": 64, "r²SCAN": 65, "HSEsol": 88}}}}], "levels": [{"transition": "(+1/0)", "above_the_valence_band_eV": {"HSE06": 0.14, "DD-r²SCAN": 0.54, "HSEsol": 0.09}, "growth_of_its_distance_from_the_valence_band_meV_per_GPa": {"HSE06": -8, "DD-r²SCAN": -8, "HSEsol": -7}, "growth_of_its_distance_from_the_conduction_band_meV_per_GPa": {"HSE06": -1, "DD-r²SCAN": 0, "HSEsol": -4}}, {"transition": "(0/-2)", "above_the_valence_band_eV": {"HSE06": 4.49, "DD-r²SCAN": 5.0, "r²SCAN": 3.63, "HSEsol": 4.54}, "growth_of_its_distance_from_the_valence_band_meV_per_GPa": {"HSE06": 12, "DD-r²SCAN": 12, "r²SCAN": 11, "HSEsol": 12}, "growth_of_its_distance_from_the_conduction_band_meV_per_GPa": {"HSE06": -22, "DD-r²SCAN": -20, "r²SCAN": -17, "HSEsol": -23}}], "agreement_of_the_methods": "Each of the defect's volumes and slopes has 3 to 4 methods. Of the 20 that aren't close to zero, they differ on the sign of 2 (the uniaxial slope for the charge +1 on [1 0 0] and the uniaxial slope for the charge 0 on [0 1 0]), and their range is a median 29% of the largest size. They agree on the order of the charges' volumes.", "series_in_HSE06": {"hydrostatic_pressure": {"volume_change_%": [-1.5, 0.0, 1.5], "pressure_GPa": [3.1, 0.0, -2.89], "band_gap_eV": [5.426, 5.456, 5.486], "charge_+1": {"change_in_formation_energy_meV": [81, 0, -85], "the_same_at_the_conduction_band_meV": [51, 0, -56], "mean_distance_from_H_to_its_1_nearest_O_Å": [0.973, 0.972, 0.971], "mean_distance_from_Sr_to_its_1_nearest_H_Å": [2.324, 2.349, 2.373]}, "charge_0": {"change_in_formation_energy_meV": [58, 0, -60], "mean_distance_from_H_to_its_1_nearest_O_Å": [0.977, 0.976, 0.976], "mean_distance_from_Sr_to_its_1_nearest_H_Å": [2.253, 2.267, 2.285]}, "charge_-2": {"change_in_formation_energy_meV": [131, 0, -132], "mean_distance_from_Sr_to_its_11_nearest_O_Å": [2.684, 2.699, 2.712], "mean_distance_from_H_to_its_2_nearest_La_Å": [1.932, 1.944, 1.956]}, "(+1/0)_above_the_valence_band_eV": [0.12, 0.143, 0.168], "(0/-2)_above_the_valence_band_eV": [4.523, 4.45]}, "biaxial_strain_on_(0 0 1)": {"strain_%": [-2.0, -1.0, 0.0, 1.0, 2.0], "stress_GPa": [-9.81, -4.72, 0.0, 4.4, 8.5], "volume_change_per_unit_strain": 1.55, "band_gap_eV": [5.244, 5.36, 5.456, 5.516, 5.526], "rise_of_the_valence_top_beyond_its_mean_slope_meV": [13, 3, 0, 23, 87], "charge_+1": {"change_in_formation_energy_meV": [null, null, 0, -97, -175], "the_same_at_the_conduction_band_meV": [null, null, 0, -37, -105], "mean_distance_from_H_to_its_1_nearest_O_Å": [null, null, 0.972, 0.97, 0.972], "mean_distance_from_Sr_to_its_1_nearest_H_Å": [null, null, 2.349, 2.378, 2.417]}, "charge_0": {"change_in_formation_energy_meV": [null, -107, 0, null, null], "mean_distance_from_H_to_its_1_nearest_O_Å": [null, 0.969, 0.976, null, null], "mean_distance_from_Sr_to_its_1_nearest_H_Å": [null, 2.25, 2.267, null, null]}, "charge_-2": {"change_in_formation_energy_meV": [136, 20, 0, -176, -486], "mean_distance_from_Sr_to_its_11_nearest_O_Å": [2.686, 2.685, 2.699, 2.714, 2.728], "mean_distance_from_H_to_its_2_nearest_La_Å": [2.023, 1.932, 1.944, 2.078, 2.107]}, "(+1/0)_above_the_valence_band_eV": [null, null, 0.143, null, null], "(0/-2)_above_the_valence_band_eV": [null, null, null]}, "uniaxial_stress_along_[1 0 0]_unless_another_is_named": {"strain_%": [-1.0, 0.0, 1.0], "stress_GPa": [-2.82, 0.0, 3.0], "volume_change_per_unit_strain": 0.34, "band_gap_eV": [4.99, 5.456, 5.163], "rise_of_the_valence_top_beyond_its_mean_slope_meV": [78, 0, 32], "charge_+1": {"change_in_formation_energy_meV": [null, 0, null], "the_same_at_the_conduction_band_meV": [null, 0, null], "mean_distance_from_H_to_its_1_nearest_O_Å": [null, 0.972, null], "mean_distance_from_Sr_to_its_1_nearest_H_Å": [null, 2.349, null]}, "charge_0": {"change_in_formation_energy_meV": [null, 0, null], "mean_distance_from_H_to_its_1_nearest_O_Å": [null, 0.976, null], "mean_distance_from_Sr_to_its_1_nearest_H_Å": [null, 2.267, null]}, "charge_-2": {"direction": ["[0 1 0]", null, "[1 1 0]"], "change_in_formation_energy_meV": [-198, 0, -207], "mean_distance_from_Sr_to_its_11_nearest_O_Å": [2.695, 2.699, 2.7], "mean_distance_from_H_to_its_2_nearest_La_Å": [1.941, 1.944, 2.054]}, "(+1/0)_above_the_valence_band_eV": [null, 0.143, null], "(0/-2)_above_the_valence_band_eV": [null, null]}}, "run_times": ["HSE06 relaxation and search for lower states of the perfect supercell, in the DFT code (160 atoms): 37 s on one H200.", "HSE06 relaxation and search for lower states, in the DFT code, 5 runs (161 atoms): 35 to 82 s each on one H100.", "HSE06 relaxations and searches for lower states under strain of the perfect supercell, in the DFT code, 5 runs (160 atoms): 50 to 96 s each on one H200.", "HSE06 relaxations and searches for lower states under strain, in the DFT code, 4 runs (161 atoms): 227 to 379 s each on one H100.", "DD-r²SCAN relaxation and search for lower states of the perfect supercell, in the DFT code (160 atoms): 49 s on one H200.", "DD-r²SCAN relaxation and search for lower states, in the DFT code, 3 runs (161 atoms): 45 to 85 s each on one H100.", "r²SCAN relaxation and search for lower states of the perfect supercell, in the DFT code (160 atoms): 339 s on 8 vCPUs (AMD EPYC).", "r²SCAN relaxation and search for lower states, in the DFT code, 3 runs (161 atoms): 238 to 725 s each on 8 vCPUs (AMD EPYC 9755).", "HSEsol relaxation and search for lower states of the perfect supercell, in the DFT code (160 atoms): 37 s on one H200.", "HSEsol relaxation and search for lower states, in the DFT code, 3 runs (161 atoms): 46 to 82 s each on one H100."]}